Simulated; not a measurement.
{"formula": "Fr2KLaF6", "space_group": "Fm-3m", "property": "electric field gradients and quadrupole couplings", "method": {"name": "r²SCAN", "program": "dft", "known_error": "In our tests on 74 crystals, 83 quadrupole couplings of various elements lay typically 10% from the measured ones, and within 25% four times in five, though small ones can be far off."}, "notes": ["The gradients are for atoms at rest. Vzz is the tensor's principal value of largest size.", "The values leave out spin–orbit coupling.", "The remaining notes are on the crystal's structure and ground state.", "Nearly all the compounds of Fr from which the hull is built are copies of like elements' compounds, so a missing competing phase is likelier than usual.", "The gap of a halide in r²SCAN is typically 25 to 35% too narrow, by our tests."], "values": {"sites": {"Fr": {"Vzz_1e21_V_per_m2": 0.0}, "K": {"Vzz_1e21_V_per_m2": 0.0}, "La": {"Vzz_1e21_V_per_m2": 0.0}, "F": {"Vzz_1e21_V_per_m2": -1.02, "asymmetry": 0.0, "Vzz_axis": "along ⟨100⟩ (along its bonds to K and La)"}}}, "structure": {"cell": {"a": 9.76}, "sites": [["Fr", "8c", 0.25, 0.25, 0.25], ["K", "4a", 0, 0, 0], ["La", "4b", 0.5, 0.5, 0.5], ["F", "24e", 0.2627, 0, 0]], "relaxed_in": "r²SCAN", "starting_structure": "a guess, made by putting other elements into another crystal's structure, with its cell estimated from like compounds, by learned potentials and a fit to DFT's volumes"}, "ground_state": {"method": "r²SCAN", "program": "dft", "energy_above_hull_meV_per_atom": 15, "magnetic_order": "none"}, "notes_on_the_results": {"notes": ["Among the atoms of F, Vzz lies along 3 different directions.", "By Löwdin's projections, F's p orbital along the axis of Vzz holds 1.88 electrons, and the two across it 1.91 each on average. These counts move charge from anions to cations, so they compare only between sites with like neighbours, and to about 0.03 electron. In our tests an imbalance of under 0.2 electron followed the gradient poorly."]}, "run_times": {"this_property": ["r²SCAN single point with electric field gradients (10 atoms, 6×6×6 k-mesh): 15 s on 4 vCPUs (Intel Xeon).", "r²SCAN single point (10 atoms, 6×6×6 k-mesh): 15 s on 4 vCPUs (Intel Xeon).", "Together these used 2.0 vCPU-minutes."]}}